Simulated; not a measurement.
{"series": "Pairs of Mg on a site of Al with a defect on a site of Al in θ-Al2O3, at the charge +1", "what_changes": "the partner", "about": "These values are gathered from the members' own records, and the series may have further members that aren't given here. A pair of members is compared in the methods that have both. The methods disagree on it if two put it in opposite orders, each by more than any stated margin, and it's otherwise too close to tell if one is within that margin. Signs are counted likewise. A percentage is null where the mean size is within the margin. Agreement between methods doesn't show that they're right.", "quantities": [{"quantity": "the relaxation volume with the Fermi level tied to the conduction band's edge, in Å³", "methods_and_checks": ["Plane-wave PAW DFT, from supercells' stresses, with each method on its own lattice. Against measurements, and as a share of their mean size, HSE06 missed the volumes of 12 dopants in Si, Ge, GaAs and diamond by 20% on average, the pressure shifts of 16 levels in Si, Ge, GaAs and InP by 19%, and the traceless dipoles of 6 defects in Si and diamond by 26%, with every clear sign right. Most of those levels' shifts are largely the band's own. No other host was checked, and so no oxide or nitride."], "members": [{"member": "Hf on a site of Al", "HSE06": 24.4, "DD-r²SCAN": 24.3, "HSEsol": 23.6}, {"member": "Mg on a site of Al", "HSE06": 21.0, "DD-r²SCAN": 20.6, "r²SCAN": 18.4, "HSEsol": 20.6}, {"member": "Si on a site of Al", "HSE06": 11.5, "DD-r²SCAN": 11.5, "HSEsol": 11.0}], "agreement": {"margin": 0.7, "all methods": {"on_each_member's_sign": {"agree": 3, "disagree": 0}, "on_each_pair's_order": {"agree": 3, "disagree": 0}}, "DD-r²SCAN against HSE06": {"on_each_member's_sign": {"agree": 3, "disagree": 0}, "on_each_pair's_order": {"agree": 3, "disagree": 0}, "mean_difference": -0.167, "mean_absolute_difference_as_percent_of_the_mean_size": 0.9, "mean_absolute_difference_in_changes_between_members_as_percent_of_their_mean_size": 3.1}, "HSEsol against HSE06": {"on_each_member's_sign": {"agree": 3, "disagree": 0}, "on_each_pair's_order": {"agree": 3, "disagree": 0}, "mean_difference": -0.567, "mean_absolute_difference_as_percent_of_the_mean_size": 3.0, "mean_absolute_difference_in_changes_between_members_as_percent_of_their_mean_size": 3.1}}}]}